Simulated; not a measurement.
{"material": "I-42d SiO₂(101) on F-43m GaN(110)", "family": "junctions of semiconductors and insulators", "design": {"substrate": "GaN F-43m", "film": "SiO2 I-42d", "fit": 1}, "method": "One abrupt interface between two stoichiometric slabs in vacuum, at 0 K, with the film strained to the substrate. Indices are on the axes of each space group's standard setting. Each crystal was relaxed beforehand in r²SCAN+rVV10 in VASP. The learned potential PET-MAD ranked its faces and endings, and with D3 chose the arrangement, and but for magnetic metals and some other magnets set the film's thinning and inner displacements and each slab's far face, which DFT holds as they are. r²SCAN+rVV10 in our DFT code (PAW, 480 eV, dipole correction) relaxed up to 6 Å on each side of the interface, and the same atoms of each slab alone, for up to three pairs of endings. The values are those of the pair with the highest work of separation less the cost of its two cuts, which is the potential's less what the bare slabs gain in DFT. That pair's bare film is then compared, by its shape, with a table, made once beforehand, of the substrates that this library's calculations relaxed for the same cut of its face. Here the most like of them lies clearly above the lowest in a cell that tiles this one, of those with no more paired anions. So the film is also started from that lowest slab, strained to fit, and relaxed and run in the same way as the search's. It ends 0.66 J/m² lower, so the work of separation, the film's bare levels and the dipole are that film's. The field that carries the film's band edges to the interface in the joined cell is still fitted with the search's own film. Band edges are those of the unstrained bulk crystals in HSE06, plus any spin–orbit shift, lined up by the atoms' potentials in each slab's middle, and followed to the interface along any field there. The spin–orbit shifts of GaN are from r²SCAN in VASP.", "check_against_measurements": {"summary": "The valence offsets were compared with published measurements on 103 pairs, whatever face was measured, and the conduction offsets on 40, many of them derived from measured gaps. They were 0.91 and 0.93 eV off (root mean square). Half of the valence offsets were within 0.38 eV, but 19 missed by over 1 eV, and the worst by 3.9 eV. Sorted afterwards, those with a face that is said to be made neutral by a partly filled plane, or with a warning of a field, did no better than predicting no change, and those with a gap of over 6 eV were about 1.2 eV off. The work and the dipole are unchecked. About a fifth of the library was added after this comparison: most of its magnets, ordered alloys and semimetals, every crystal of over 24 atoms, and those with Pr, Nd or a noble gas.", "properties": {"valence offset": {"bar": "missed, with a mean error in a change of 0.92 eV, against a bar of 0.35 and 1.76 for predicting no change", "least_change_taken_as_resolved": "0.95 eV"}, "conduction offset": {"bar": "missed, with a mean error in a change of 0.70 eV, against a bar of 0.35 and 1.42 for predicting no change", "least_change_taken_as_resolved": "0.95 eV"}}}, "known_limit": "Our DFT code often warns that a k-mesh, which is shifted off Γ, lacks the crystal's symmetry. For 107 bulk crystals with that warning, the HSE06 gaps were within 0.1 eV of VASP's. Its effect on the slabs is untested.", "warnings": ["Nothing tests how far the two crystals would react in time, or whether this interface could be grown. Other faces, endings or oxygen contents can give very different values."], "caution": "Some of these results are doubtful; see the notes after them.", "substrate": {"formula": "GaN", "space_group": "F-43m", "lattice_lengths_A": [4.497, 4.497, 4.497], "face": "(110)", "cells_in_the_ending": 1, "outer_planes_before_relaxing": "GaN, GaN at 1.6 Å", "on_the_relaxed_bare_face": "each element's outermost atom lies at a depth of 0.0 Å for N and 0.2 Å for Ga", "hse06_gap_eV": 3.0, "r2scan_rvv10_gap_without_spin_orbit_coupling_eV": 2.14, "spin_orbit_coupling_included": true, "bare_ionisation_energy_eV": 6.67, "bare_electron_affinity_eV": 3.66}, "film": {"formula": "SiO2", "space_group": "I-42d", "lattice_lengths_A": [4.886, 4.886, 7.298], "face": "(101)", "cells_in_the_ending": 2, "outer_planes_before_relaxing": "O, O at 0.4 Å, Si₂O at 0.9 Å, O₂ at 2.5 Å", "on_the_relaxed_bare_face": "each element's outermost atom lies at a depth of 0.0 Å for O and 1.2 Å for Si", "note": "The lattice lengths are the unstrained crystal's, and the bare levels the strained film's.", "hse06_gap_eV": 7.83, "r2scan_rvv10_gap_without_spin_orbit_coupling_eV": 6.53, "spin_orbit_coupling_included": false, "bare_ionisation_energy_eV": 9.61, "bare_electron_affinity_eV": 1.78}, "fit": "4 cells of SiO₂(101) on 6 of GaN(110), with [10-1] along [001], in 85.8 Å² and 264 atoms; the film is strained by +2.4% and −2.4% in the plane and −0.5% along its normal", "values": {"valence_offset_eV": -1.92, "conduction_offset_eV": 2.9, "work_of_separation_J_per_m2": 1.9, "shortest_distance_across_A": 1.75, "interface_dipole_eV": 1.02, "alignment": "straddling (type I), with the lower conduction edge in GaN and the higher valence edge in GaN"}, "standard_errors": {"valence_offset_eV": 0.05, "conduction_offset_eV": 0.05, "interface_dipole_eV": 0.05}, "definitions": {"valence_offset_eV": "The film's valence edge less the substrate's.", "conduction_offset_eV": "The film's conduction edge less the substrate's.", "work_of_separation_J_per_m2": "The energy to part the interface into two relaxed slabs, with the film still strained.", "shortest_distance_across_A": "The shortest distance between an atom of the substrate and one of the film.", "interface_dipole_eV": "How far joining raises the film's levels against the substrate's, from where a common vacuum level puts them.", "standard_errors": "Rough allowances for tied endings, a field in a slab, charge in r²SCAN's bands or a semimetal's gap on the k-mesh. They aren't statistical, and leave out the method's own error."}, "search": ["the learned potential PET-MAD, with D3's dispersion, relaxed 32 placings of 2 pairs of endings, and has a work of separation of 2.40 J/m² for this one, against its own bare slabs", "GaN ends, before relaxing and in one cell of its face, in GaN, GaN at 1.6 Å", "SiO₂(101) is made neutral by a partly filled outer plane, and ends, before relaxing and in 2 cells of its face, in O, O at 0.4 Å, Si₂O at 0.9 Å, O₂ at 2.5 Å"], "other_endings": ["with SiO₂ ending in O, Si₂O₂ at 1.6 Å, O₂ at 2.0 Å, Si₂O₂ at 2.5 Å, the search's own cells rank 1.19 J/m² behind in the same DFT, and that pair was taken no further"], "bonding": "shortest distance across 1.75 Å (Si–N, the film's atom first); contacts within 1.17 times their covalent radii and 0.7 Å of both atoms' shortest: Si–N 4.7 per nm² at 1.75–1.77 Å, O–Ga 4.7 per nm² at 1.83–1.86 Å", "structure": {"cell_A": [[0.0, 8.993, 0.0], [-9.539, 0.0, 0.0], [0.0, 0.0, 53.76]], "symbols": "Ga N Ga N Ga N Ga N Ga N Ga N Ga N Ga N Ga N Ga N Ga N Ga N Ga N Ga N Ga N Ga N Ga N Ga N Ga N Ga N Ga N Ga N Ga N Ga N Ga N Ga N Ga N Ga N Ga N Ga N Ga N Ga N Ga N Ga N Ga N Ga N Ga N Ga N Ga N Ga N Ga N Ga N Ga N Ga N Ga N Ga N Ga N Ga N Ga N Ga N Ga N Ga N Ga N Ga N Ga N Ga N Ga N Ga N Ga N Ga N Ga N Ga N Ga N Ga N Ga N Ga N Ga N Ga N Ga N Ga N Ga N Ga N O O O Si Si O O Si Si O O O O O O Si Si O O Si Si O O O O O O Si Si O O Si Si O O O O O O Si Si O O Si Si O O O O O O Si Si O O Si Si O O O O O O Si Si O O Si Si O O O O O O Si Si O O Si Si O O O O O O Si Si O O Si Si O O O O O O Si Si O O Si Si O O O O O O Si Si O O Si Si O O O", "substrate_atoms": 144, "positions_from_the_learned_potential_A": [[-4.77, 2.47, 7.51], [-3.18, 3.36, 7.28], [-6.36, 0.02, 8.84], [-4.77, 1.12, 8.88], [-4.77, 2.26, 10.49], [-6.36, 3.38, 10.46], [-6.36, 0.0, 12.06], [-4.77, 1.12, 12.06], [-4.77, 2.25, 13.65], [-6.36, 3.37, 13.65], [-3.18, 0.0, 15.24], [-4.77, 1.12, 15.24], [-4.77, 2.25, 16.83], [-3.18, 3.37, 16.83], [-6.36, 0.0, 18.42], [-4.77, 1.12, 18.42], [-4.77, 2.26, 19.97], [-6.37, 3.37, 20.0], [-6.35, 0.0, 21.58], [-4.78, 1.14, 21.55], [-4.81, 2.28, 23.14], [-6.38, 3.41, 23.17], [-6.22, 0.05, 24.76], [-4.8, 1.26, 24.7], [-4.77, 6.96, 7.51], [-3.18, 7.86, 7.28], [-6.36, 4.51, 8.84], [-4.77, 5.61, 8.88], [-4.77, 6.75, 10.49], [-6.36, 7.88, 10.46], [-6.36, 4.5, 12.06], [-4.77, 5.62, 12.06], [-4.77, 6.74, 13.65], [-6.36, 7.87, 13.65], [-3.18, 4.5, 15.24], [-4.77, 5.62, 15.24], [-4.77, 6.74, 16.83], [-3.18, 7.87, 16.83], [-6.36, 4.5, 18.42], [-4.77, 5.62, 18.42], [-4.77, 6.74, 20.01], [-6.36, 7.87, 20.0], [-6.37, 4.51, 21.58], [-4.78, 5.62, 21.61], [-4.81, 6.72, 23.21], [-6.34, 7.89, 23.16], [-6.51, 4.52, 24.79], [-4.8, 5.52, 24.82], [-1.59, 2.47, 7.51], [-9.54, 3.36, 7.28], [-3.18, 0.02, 8.84], [-1.59, 1.12, 8.88], [-1.59, 2.26, 10.49], [-3.18, 3.38, 10.46], [-3.18, 0.0, 12.06], [-1.59, 1.12, 12.06], [-1.59, 2.25, 13.65], [-3.18, 3.37, 13.65], [-0.0, 0.0, 15.24], [-1.59, 1.12, 15.24], [-1.59, 2.25, 16.83], [-0.0, 3.37, 16.83], [-3.18, 0.0, 18.42], [-1.59, 1.12, 18.42], [-1.61, 2.25, 20.01], [-3.18, 3.39, 20.01], [-3.2, 0.01, 21.58], [-1.6, 1.12, 21.6], [-1.59, 2.26, 23.19], [-3.18, 3.36, 23.14], [-3.32, 0.22, 24.56], [-1.63, 1.09, 24.72], [-1.59, 6.96, 7.51], [-9.54, 7.86, 7.28], [-3.18, 4.51, 8.84], [-1.59, 5.61, 8.88], [-1.59, 6.75, 10.49], [-3.18, 7.88, 10.46], [-3.18, 4.5, 12.06], [-1.59, 5.62, 12.06], [-1.59, 6.74, 13.65], [-3.18, 7.87, 13.65], [-0.0, 4.5, 15.24], [-1.59, 5.62, 15.24], [-1.59, 6.74, 16.83], [-0.0, 7.87, 16.83], [-3.18, 4.5, 18.42], [-1.59, 5.62, 18.42], [-1.59, 6.74, 20.01], [-3.18, 7.87, 20.01], [-3.18, 4.51, 21.58], [-1.59, 5.64, 21.63], [-1.6, 6.75, 23.23], [-3.2, 7.84, 23.22], [-3.23, 4.37, 24.73], [-1.54, 5.6, 24.77], [-7.95, 2.47, 7.51], [-6.36, 3.36, 7.28], [-9.54, 0.02, 8.84], [-7.95, 1.12, 8.88], [-7.95, 2.26, 10.49], [-9.54, 3.38, 10.46], [0.0, 0.0, 12.06], [-7.95, 1.12, 12.06], [-7.95, 2.25, 13.65], [0.0, 3.37, 13.65], [-6.36, 0.0, 15.24], [-7.95, 1.12, 15.24], [-7.95, 2.25, 16.83], [-6.36, 3.37, 16.83], [0.0, 0.0, 18.42], [-7.95, 1.12, 18.42], [-7.95, 2.25, 20.0], [-0.01, 3.36, 20.01], [-0.0, 0.01, 21.58], [-7.95, 1.11, 21.59], [-7.9, 2.21, 23.19], [-9.51, 3.33, 23.21], [-9.48, 8.85, 24.7], [-7.93, 1.04, 24.79], [-7.95, 6.96, 7.51], [-6.36, 7.86, 7.28], [-9.54, 4.51, 8.84], [-7.95, 5.61, 8.88], [-7.95, 6.75, 10.49], [-9.54, 7.88, 10.46], [0.0, 4.5, 12.06], [-7.95, 5.62, 12.06], [-7.95, 6.74, 13.65], [0.0, 7.87, 13.65], [-6.36, 4.5, 15.24], [-7.95, 5.62, 15.24], [-7.95, 6.74, 16.83], [-6.36, 7.87, 16.83], [0.0, 4.5, 18.42], [-7.95, 5.62, 18.42], [-7.95, 6.75, 19.99], [-0.0, 7.87, 20.0], [-9.53, 4.5, 21.58], [-7.96, 5.62, 21.56], [-7.91, 6.76, 23.15], [-0.0, 7.83, 23.13], [-9.43, 4.71, 24.56], [-7.94, 5.72, 24.7], [-7.64, 3.69, 46.48], [-5.84, 4.88, 44.79], [-8.15, 5.83, 44.77], [-7.4, 4.31, 45.11], [-0.11, 6.03, 44.41], [-7.75, 3.44, 43.74], [-5.38, 7.44, 43.86], [-5.02, 7.67, 42.26], [-7.18, 3.21, 42.26], [-8.7, 8.83, 42.07], [-5.82, 4.05, 42.11], [-6.87, 1.66, 41.94], [-9.2, 6.19, 41.9], [-6.31, 8.08, 41.42], [-8.19, 3.82, 41.13], [-7.38, 0.3, 41.27], [-9.51, 4.74, 41.18], [-7.69, 0.5, 39.7], [-5.31, 5.0, 39.7], [-4.75, 5.06, 38.18], [-7.13, 0.56, 38.18], [-8.3, 6.12, 38.15], [-5.92, 1.62, 38.15], [-6.65, 8.1, 37.68], [-9.03, 3.6, 37.68], [-5.92, 5.59, 37.21], [-8.3, 1.09, 37.21], [-7.13, 6.64, 37.17], [-9.52, 2.15, 37.17], [-7.69, 6.71, 35.66], [-5.31, 2.21, 35.66], [-4.75, 2.28, 34.15], [-7.13, 6.77, 34.15], [-8.3, 3.34, 34.11], [-5.92, 7.83, 34.11], [-6.65, 5.32, 33.64], [-9.03, 0.82, 33.64], [-5.92, 2.8, 33.17], [-8.3, 7.3, 33.17], [-7.13, 3.86, 33.14], [-9.52, 8.36, 33.14], [-7.69, 3.93, 31.62], [-5.31, 8.42, 31.62], [-4.94, 8.47, 30.04], [-7.26, 3.99, 30.06], [-8.68, 0.71, 29.75], [-6.05, 5.04, 29.98], [-6.81, 2.51, 29.59], [-9.15, 7.06, 29.52], [-6.29, 8.82, 29.26], [-8.43, 4.54, 29.1], [-7.28, 1.06, 29.02], [-0.11, 5.59, 29.01], [-7.43, 1.15, 27.43], [-5.34, 5.73, 27.51], [-4.7, 6.55, 26.27], [-8.02, 2.05, 26.25], [-7.21, 3.4, 26.06], [-2.71, 4.18, 26.49], [-5.41, 7.95, 26.01], [-2.87, 3.69, 46.48], [-1.07, 4.88, 44.79], [-3.38, 5.83, 44.77], [-2.63, 4.31, 45.11], [-4.88, 6.03, 44.41], [-2.98, 3.44, 43.74], [-0.61, 7.44, 43.86], [-0.25, 7.67, 42.26], [-2.41, 3.21, 42.26], [-3.93, 8.83, 42.07], [-1.05, 4.05, 42.11], [-2.1, 1.66, 41.94], [-4.43, 6.19, 41.9], [-1.54, 8.08, 41.42], [-3.42, 3.82, 41.13], [-2.61, 0.3, 41.27], [-4.74, 4.74, 41.18], [-2.92, 0.5, 39.7], [-0.54, 5.0, 39.7], [-9.52, 5.06, 38.18], [-2.37, 0.56, 38.18], [-3.53, 6.12, 38.15], [-1.15, 1.62, 38.15], [-1.88, 8.1, 37.68], [-4.26, 3.6, 37.68], [-1.15, 5.59, 37.21], [-3.53, 1.09, 37.21], [-2.36, 6.64, 37.17], [-4.75, 2.15, 37.17], [-2.92, 6.71, 35.66], [-0.54, 2.21, 35.66], [-9.52, 2.28, 34.15], [-2.37, 6.77, 34.15], [-3.53, 3.34, 34.11], [-1.15, 7.83, 34.11], [-1.88, 5.32, 33.64], [-4.26, 0.82, 33.64], [-1.15, 2.8, 33.17], [-3.53, 7.3, 33.17], [-2.36, 3.86, 33.14], [-4.75, 8.36, 33.14], [-2.92, 3.93, 31.62], [-0.54, 8.42, 31.62], [-0.17, 8.48, 30.05], [-2.47, 3.99, 30.1], [-3.92, 0.69, 29.69], [-1.24, 5.02, 30.02], [-2.0, 2.5, 29.64], [-4.35, 7.05, 29.58], [-1.53, 8.84, 29.29], [-3.65, 4.52, 29.16], [-2.51, 1.09, 29.02], [-4.85, 5.59, 29.06], [-2.5, 1.28, 27.39], [-0.72, 5.71, 27.5], [-1.95, 5.64, 26.47], [-1.22, 1.16, 26.42], [-0.08, 2.36, 26.54], [-3.09, 6.82, 26.6], [-0.43, 8.72, 26.48]], "relaxed_positions_A": [[-4.77, 2.47, 7.51], [-3.18, 3.36, 7.28], [-6.36, 0.02, 8.84], [-4.77, 1.12, 8.88], [-4.77, 2.26, 10.49], [-6.36, 3.38, 10.46], [-6.36, 0.0, 12.06], [-4.77, 1.12, 12.06], [-4.77, 2.25, 13.65], [-6.36, 3.37, 13.65], [-3.18, 0.0, 15.24], [-4.77, 1.12, 15.24], [-4.77, 2.25, 16.83], [-3.18, 3.37, 16.83], [-6.36, 0.0, 18.42], [-4.77, 1.12, 18.42], [-4.77, 2.25, 19.99], [-6.36, 3.37, 19.99], [-6.35, -0.0, 21.58], [-4.77, 1.12, 21.55], [-4.8, 2.26, 23.16], [-6.37, 3.39, 23.15], [-6.21, 0.03, 24.77], [-4.77, 1.23, 24.7], [-4.77, 6.96, 7.51], [-3.18, 7.86, 7.28], [-6.36, 4.51, 8.84], [-4.77, 5.61, 8.88], [-4.77, 6.75, 10.49], [-6.36, 7.88, 10.46], [-6.36, 4.5, 12.06], [-4.77, 5.62, 12.06], [-4.77, 6.74, 13.65], [-6.36, 7.87, 13.65], [-3.18, 4.5, 15.24], [-4.77, 5.62, 15.24], [-4.77, 6.74, 16.83], [-3.18, 7.87, 16.83], [-6.36, 4.5, 18.42], [-4.77, 5.62, 18.42], [-4.77, 6.74, 20.01], [-6.36, 7.87, 20.0], [-6.37, 4.5, 21.58], [-4.77, 5.62, 21.6], [-4.81, 6.72, 23.21], [-6.35, 7.88, 23.16], [-6.5, 4.51, 24.77], [-4.81, 5.53, 24.81], [-1.59, 2.47, 7.51], [-9.54, 3.36, 7.28], [-3.18, 0.02, 8.84], [-1.59, 1.12, 8.88], [-1.59, 2.26, 10.49], [-3.18, 3.38, 10.46], [-3.18, 0.0, 12.06], [-1.59, 1.12, 12.06], [-1.59, 2.25, 13.65], [-3.18, 3.37, 13.65], [0.0, 0.0, 15.24], [-1.59, 1.12, 15.24], [-1.59, 2.25, 16.83], [0.0, 3.37, 16.83], [-3.18, 0.0, 18.42], [-1.59, 1.12, 18.42], [-1.6, 2.24, 20.01], [-3.18, 3.38, 20.01], [-3.19, -0.01, 21.58], [-1.6, 1.12, 21.61], [-1.58, 2.27, 23.18], [-3.18, 3.36, 23.15], [-3.28, 0.19, 24.58], [-1.62, 1.09, 24.71], [-1.59, 6.96, 7.51], [-9.54, 7.86, 7.28], [-3.18, 4.51, 8.84], [-1.59, 5.61, 8.88], [-1.59, 6.75, 10.49], [-3.18, 7.88, 10.46], [-3.18, 4.5, 12.06], [-1.59, 5.62, 12.06], [-1.59, 6.74, 13.65], [-3.18, 7.87, 13.65], [0.0, 4.5, 15.24], [-1.59, 5.62, 15.24], [-1.59, 6.74, 16.83], [0.0, 7.87, 16.83], [-3.18, 4.5, 18.42], [-1.59, 5.62, 18.42], [-1.58, 6.74, 20.01], [-3.18, 7.86, 20.01], [-3.18, 4.51, 21.58], [-1.58, 5.62, 21.62], [-1.6, 6.76, 23.22], [-3.2, 7.83, 23.22], [-3.25, 4.37, 24.73], [-1.55, 5.59, 24.77], [-7.95, 2.47, 7.51], [-6.36, 3.36, 7.28], [-9.54, 0.02, 8.84], [-7.95, 1.12, 8.88], [-7.95, 2.26, 10.49], [-9.54, 3.38, 10.46], [0.0, 0.0, 12.06], [-7.95, 1.12, 12.06], [-7.95, 2.25, 13.65], [0.0, 3.37, 13.65], [-6.36, 0.0, 15.24], [-7.95, 1.12, 15.24], [-7.95, 2.25, 16.83], [-6.36, 3.37, 16.83], [0.0, 0.0, 18.42], [-7.95, 1.12, 18.42], [-7.94, 2.25, 20.0], [-0.0, 3.36, 20.01], [-0.0, 0.01, 21.58], [-7.95, 1.11, 21.59], [-7.91, 2.23, 23.18], [-9.52, 3.34, 23.2], [-9.45, 8.87, 24.72], [-7.9, 1.05, 24.78], [-7.95, 6.96, 7.51], [-6.36, 7.86, 7.28], [-9.54, 4.51, 8.84], [-7.95, 5.61, 8.88], [-7.95, 6.75, 10.49], [-9.54, 7.88, 10.46], [0.0, 4.5, 12.06], [-7.95, 5.62, 12.06], [-7.95, 6.74, 13.65], [0.0, 7.87, 13.65], [-6.36, 4.5, 15.24], [-7.95, 5.62, 15.24], [-7.95, 6.74, 16.83], [-6.36, 7.87, 16.83], [0.0, 4.5, 18.42], [-7.95, 5.62, 18.42], [-7.95, 6.75, 19.99], [-0.0, 7.87, 20.0], [-9.52, 4.5, 21.58], [-7.95, 5.63, 21.55], [-7.91, 6.75, 23.17], [0.0, 7.84, 23.15], [-9.44, 4.67, 24.59], [-7.95, 5.7, 24.71], [-7.64, 3.7, 46.48], [-5.85, 4.9, 44.79], [-8.15, 5.84, 44.77], [-7.4, 4.32, 45.11], [-0.11, 6.05, 44.41], [-7.76, 3.45, 43.74], [-5.38, 7.46, 43.86], [-5.02, 7.69, 42.26], [-7.19, 3.23, 42.26], [-8.7, 8.85, 42.07], [-5.82, 4.06, 42.11], [-6.87, 1.68, 41.94], [-9.21, 6.2, 41.9], [-6.31, 8.1, 41.42], [-8.19, 3.83, 41.13], [-7.38, 0.32, 41.27], [-9.51, 4.75, 41.18], [-7.69, 0.51, 39.7], [-5.31, 5.01, 39.7], [-4.75, 5.08, 38.18], [-7.14, 0.58, 38.18], [-8.3, 6.13, 38.15], [-5.92, 1.64, 38.15], [-6.65, 8.12, 37.68], [-9.03, 3.62, 37.68], [-5.92, 5.6, 37.21], [-8.3, 1.11, 37.21], [-7.14, 6.66, 37.17], [-9.52, 2.16, 37.17], [-7.69, 6.72, 35.66], [-5.31, 2.23, 35.66], [-4.75, 2.29, 34.15], [-7.14, 6.79, 34.15], [-8.3, 3.35, 34.11], [-5.92, 7.85, 34.11], [-6.65, 5.33, 33.64], [-9.03, 0.84, 33.64], [-5.92, 2.82, 33.17], [-8.3, 7.32, 33.17], [-7.14, 3.88, 33.14], [-9.52, 8.37, 33.14], [-7.69, 3.94, 31.62], [-5.31, 8.44, 31.62], [-4.96, 8.5, 30.04], [-7.26, 4.0, 30.06], [-8.71, 0.71, 29.78], [-6.03, 5.04, 30.0], [-6.82, 2.51, 29.59], [-9.17, 7.07, 29.52], [-6.33, 8.84, 29.3], [-8.42, 4.56, 29.07], [-7.32, 1.08, 29.04], [-0.11, 5.61, 29.01], [-7.48, 1.15, 27.44], [-5.33, 5.68, 27.53], [-4.74, 6.53, 26.28], [-7.98, 2.06, 26.22], [-7.11, 3.37, 26.07], [-2.73, 4.19, 26.5], [-5.53, 7.88, 26.05], [-2.88, 3.7, 46.48], [-1.08, 4.9, 44.79], [-3.38, 5.84, 44.77], [-2.63, 4.32, 45.11], [-4.88, 6.05, 44.41], [-2.99, 3.45, 43.74], [-0.62, 7.46, 43.86], [-0.25, 7.69, 42.26], [-2.42, 3.23, 42.26], [-3.94, 8.85, 42.07], [-1.06, 4.06, 42.11], [-2.1, 1.68, 41.94], [-4.44, 6.2, 41.9], [-1.54, 8.1, 41.42], [-3.42, 3.83, 41.13], [-2.61, 0.32, 41.27], [-4.74, 4.75, 41.18], [-2.92, 0.51, 39.7], [-0.54, 5.01, 39.7], [-9.52, 5.08, 38.18], [-2.37, 0.58, 38.18], [-3.54, 6.13, 38.15], [-1.15, 1.64, 38.15], [-1.88, 8.12, 37.68], [-4.26, 3.62, 37.68], [-1.15, 5.6, 37.21], [-3.53, 1.11, 37.21], [-2.37, 6.66, 37.17], [-4.75, 2.16, 37.17], [-2.92, 6.72, 35.66], [-0.54, 2.23, 35.66], [-9.52, 2.29, 34.15], [-2.37, 6.79, 34.15], [-3.54, 3.35, 34.11], [-1.15, 7.85, 34.11], [-1.88, 5.33, 33.64], [-4.26, 0.84, 33.64], [-1.15, 2.82, 33.17], [-3.53, 7.32, 33.17], [-2.37, 3.88, 33.14], [-4.75, 8.37, 33.14], [-2.92, 3.94, 31.62], [-0.54, 8.44, 31.62], [-0.19, 8.49, 30.05], [-2.44, 3.99, 30.09], [-3.95, 0.71, 29.63], [-1.22, 5.03, 30.02], [-2.01, 2.5, 29.65], [-4.38, 7.06, 29.58], [-1.57, 8.84, 29.3], [-3.62, 4.55, 29.17], [-2.52, 1.11, 29.0], [-4.85, 5.59, 29.07], [-2.46, 1.33, 27.38], [-0.75, 5.74, 27.51], [-1.99, 5.65, 26.48], [-1.18, 1.23, 26.39], [-0.05, 2.45, 26.46], [-3.13, 6.84, 26.59], [-0.4, 8.79, 26.51]], "largest_force_eV_per_A": 0.017}, "notes_on_the_results": {"warnings": ["The slab of SiO₂ carries a field, by which its levels are put 0.35 eV higher at the interface than in its middle. The values are less sure for that.", "Alone, the slab of SiO₂ has states deep in its gap, as a face that isn't fully reconstructed does. Its bare levels, the dipole and the work may therefore be far from a real surface's, and so may the line-up where the crystals hardly bond.", "The joined cell has rearranged, moving an atom of O in SiO₂ by 3.4 Å, and another search could end elsewhere.", "Alone, the slab of SiO₂ has rearranged, moving an atom of O by 3.0 Å. Its bare levels are that slab's, and the work is measured against it.", "The joined cell is the search's own, and wasn't started again from the lower bare film, so it may not be the lowest. A lower one would have a higher work, and could have another line-up and dipole.", "The comparison with measurements had each search's own bare slabs and joined cell, so it doesn't test a work that is found this way."]}, "run_times": ["structure search with the learned potential PET-MAD and D3 (264 atoms): 1,055 s on 16 vCPUs (AMD EPYC).", "r²SCAN+rVV10 potentials and edges of a bulk crystal in our DFT code, 2 runs (2 to 6 atoms): 6 s each on 16 vCPUs (AMD EPYC).", "HSE06 band edges of a bulk crystal in our DFT code, 2 runs (2 to 6 atoms): 4 to 8 s each on 16 vCPUs (AMD EPYC).", "r²SCAN+rVV10 relaxation of a slab in our DFT code, 6 runs (120 to 264 atoms): 95 to 697 s each on 16 vCPUs (AMD EPYC, Intel Xeon).", "r²SCAN+rVV10 single point of a slab in our DFT code, 5 runs (120 to 264 atoms): 47 to 521 s each on 16 vCPUs (AMD EPYC, Intel Xeon).", "r²SCAN+rVV10 relaxation of the film that starts from the table's slab in our DFT code (120 atoms): 85 s on 16 vCPUs (Intel Xeon).", "r²SCAN+rVV10 single point of the film that starts from the table's slab in our DFT code (120 atoms): 181 s on 16 vCPUs (Intel Xeon).", "HSE06 band edges of GaN, at listed points and over the zone, in our DFT code (2 atoms): 10 s on 16 vCPUs (Intel Xeon).", "HSE06 band edges of SiO₂, at listed points and over the zone, in our DFT code (6 atoms): 9 s on 16 vCPUs (AMD EPYC)."]}